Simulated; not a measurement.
{"reaction": "C6H5NH2 + Si(O)(OSiH3)2 → Si(OH)(OSiH3)2(NHC6H5)", "site": "Si(O)(OSiH3)2 stands for a silanone, which is an Si=O. The surface is silica.", "what": "Addition across Si=O. It breaks H–N, and makes H–O and Si–N.", "about": "In area-selective deposition, unwanted growth often starts at a few sites or flaws of the surface that should stay bare. This is one first reaction at such a site, of a precursor, a fragment of one, an inhibitor, a co-reactant or a by-product. The second reactant is a small molecule that stands for one site of a surface, and its other groups only cap the bonds that would go on into the solid. It's free in the gas, so it lacks the solid's stiffness, crowding and neighbouring sites, and a cap that bends round and binds can set a value or a trend. Each molecule is taken as a monomer, though some dimerise, as many of Al's do. The entropies and rates are those of two free molecules, so they don't give a chance of sticking to a surface. The reaction was listed by rule, so the same pair may react faster in another way, and its molecules may never have been made. A complex may be held by a cap, and needn't be the lowest. Formulas show which atoms were joined at the start, and no multiple bonds.", "method": {"program": "PySCF 2.15.1, in Gaussian basis sets with density fitting. Elements beyond Kr have scalar-relativistic core potentials, and lighter ones no relativity.", "search": "The learned potential OrbMol-v2 searched each molecule's shapes, conformers and spins. It sought the path from random guesses with the bonds half made, and by drawing the free molecules together, and followed each saddle down on both sides. Isomers of one complex are taken to interconvert freely.", "structures": "The lowest few forms of each molecule and the lowest path's saddles were relaxed in ωB97X-D3(BJ), in def2-TZVP with def2-SVP on C and H. So were that path's intermediates, and the reactants' complex and the deepest one where the potential binds them by over 34 kJ/mol, in one whole spin. That functional also gave the harmonic vibrations (by finite differences), the dipoles, the Mayer bond orders and the Hirshfeld charges, whose free atoms are spherical, spin-restricted Hartree–Fock ones.", "energies": "Single points on those structures in def2-TZVPD, with no counterpoise correction. ωB97M-V is the main method, and each molecule has the spin that is lowest in it. Open shells are unrestricted, and so is a singlet saddle, pair's complex or molecule with a partly filled d shell, where ωB97X-D3(BJ) finds that lower. Those states were tested for stability only in that functional, from which the others start. The d⁰ molecules of Cr, Ru and Os were tested too, unless a doubt says otherwise, but are taken as open shells only where all four functionals prefer that by 8 kJ/mol or more, since exact exchange favours it. Other singlet molecules are restricted and untested. r²SCAN has no exact exchange, and usually puts barriers too low. Spin–orbit coupling is left out, but for the levels of free O, OH and halogen atoms, which are from separate first-order PBE0 runs in our DFT code.", "thermal_terms": "Ideal gases at 1 bar, of rigid rotors with unscaled harmonic vibrations, each in one conformer. The entropy of modes under about 100 cm⁻¹ is damped by Grimme's formula. All the methods share these terms.", "rates": "Transition-state theory from the free reactants over each saddle, with Eckart's tunnelling. That is in series with their meeting, as hard spheres 5 Å across, and with the products' parting, by detailed balance with such a meeting (or for a single product, with its falling apart at kT/h). They're forward rates, in the limit of high pressure, with any complex in a steady state. An error of 10 kJ/mol changes one eightfold at 300 °C. The shared entropies' error can be tenfold too, and isn't in the spread."}, "known_errors": ["Against measurements on small molecules, ωB97M-V missed three of our five marks. Its reaction enthalpies are off by 7 kJ/mol on average (8%) in 27 cases with no transition metal, which passed, and by 20 (24%) in 14 with one, which missed. Its 16 rates of abstraction are off threefold on average, which passed. Its 12 other rates are off twentyfold, and their changes between like cases by 106%, which missed. The worst are its only two of transition metals: Ti(NMe2)4 with NH3 is ten million times too slow, for no known reason, and Fe(CO)4 with H2, which changes spin, 20,000 times too fast. Its 20 activation energies are off by 7 kJ/mol (42%), which missed. In that order CCSD(T), which lacks that Ti case, is off by 6%, 16%, elevenfold, eightfold and 21%. Four more cases have no calculated rate. Nearly all the rates are of silanes and germanes, and none is of Mo, W, Ru, Rh or Ir, nor of an exchange between centres, a silylation, an addition to an oxo or a transfer of O.", "In 47 random cases with a rate, most of them small, a separate search from other random starts gave one over ten times higher in 1 (2%), by 300,000 times, and over ten times lower in 2.", "DFT refines only the potential's lowest saddle for a stage, unless that fails. ", "No site's model was checked against a measurement on a surface. So a small difference between two sites may be chance."], "molecules": {"C6H5NH2": {"spin": "singlet", "reacting_bonds": ["H–N 1.01 Å, order 0.98"], "dipole_D": 1.51, "symmetry_number": 1}, "Si(O)(OSiH3)2": {"spin": "singlet", "dipole_D": 2.97, "symmetry_number": 2}, "Si(OH)(OSiH3)2(NHC6H5)": {"spin": "singlet", "reacting_bonds": ["H–O 0.96 Å, order 0.93", "Si–N 1.71 Å, order 1.16"], "charges_e": ["Si +0.58"], "dipole_D": 0.91, "symmetry_number": 1}}, "the_parted_bond_in_the_product": "H–N 3.50 Å, order 0.00", "reaction_enthalpy_at_298_K_kJ_mol": {"ωB97M-V": -263.2, "PW6B95-D3(BJ)": -261.1, "PBE0-D3(BJ)": -266.0, "r²SCAN-D4": -258.4, "range": "7.6 kJ/mol, 3% of their mean size", "signs": "agree"}, "of_which_zero_point_kJ_mol": 4.6, "reaction_entropy_at_298_K_J_mol_K": -178.7, "ωB97M-V_reaction_free_energy_at_1_bar_kJ_mol": {"100 °C": -196.0, "200 °C": -177.6, "300 °C": -159.4, "400 °C": -141.3}, "paths": [{"whole_spin": "singlet", "tries": 112, "path": "The lowest found. A lower one may exist.", "stages": [{"saddle_between": "the reactants' complex and the product, by descents on the potential, whose saddle is like this one", "imaginary_mode_cm-1": "1441i", "enthalpy_over_the_free_reactants_at_298_K_kJ_mol": {"ωB97M-V": -89.9, "PW6B95-D3(BJ)": -86.8, "PBE0-D3(BJ)": -98.1, "r²SCAN-D4": -92.9, "range": "11.3 kJ/mol, 12% of their mean size", "signs": "agree"}, "of_which_zero_point_kJ_mol": -1.3, "entropy_at_298_K_J_mol_K": -198.2, "parting": ["H–N 1.24 Å, order 0.49"], "forming": ["H–O 1.38 Å, order 0.36", "Si–N 1.87 Å, order 0.80"], "charge_on_the_first_reactants_atoms_e": 0.26, "structure_Å": "N 0.00 0.00 0.00; H -0.27 0.96 -0.19; H 0.39 -0.28 1.14; C -0.87 -0.96 -0.62; C -1.07 -2.19 0.01; H -0.59 -2.39 0.98; C -1.86 -3.16 -0.60; H -2.01 -4.13 -0.11; C -2.46 -2.90 -1.84; H -3.09 -3.66 -2.32; C -2.27 -1.67 -2.46; H -2.73 -1.46 -3.42; C -1.47 -0.70 -1.85; H -1.30 0.26 -2.34; O 1.62 -0.72 1.57; Si 1.83 -0.39 0.05; O 2.16 -1.50 -1.07; Si 1.87 -3.05 -1.53; H 0.75 -3.08 -2.49; H 1.55 -3.89 -0.35; H 3.10 -3.56 -2.19; O 2.64 0.96 -0.35; Si 3.21 2.17 0.63; H 4.22 1.65 1.57; H 3.81 3.19 -0.26; H 2.08 2.78 1.38"}], "lowest_complexes_found": [{"what": "the reactants' complex", "enthalpy_over_the_free_reactants_at_298_K_kJ_mol": {"ωB97M-V": -135.8, "PW6B95-D3(BJ)": -129.9, "PBE0-D3(BJ)": -135.3, "r²SCAN-D4": -131.2, "range": "5.9 kJ/mol, 4% of their mean size", "signs": "agree"}, "entropy_at_298_K_J_mol_K": -186.3, "parting": ["H–N 1.02 Å, order 0.93"], "forming": ["H–O 2.85 Å, order 0.00", "Si–N 1.94 Å, order 0.66"], "charge_on_the_first_reactants_atoms_e": 0.45}]}], "rates": {"°C": [100, 200, 300, 400], "log10_rate_constant_cm3_per_molecule_and_s": {"ωB97M-V": [-9.5, -9.5, -9.5, -9.8], "PW6B95-D3(BJ)": [-9.5, -9.5, -9.5, -9.9], "PBE0-D3(BJ)": [-9.5, -9.5, -9.4, -9.5], "r²SCAN-D4": [-9.5, -9.5, -9.5, -9.6], "range": [0.0, 0.0, 0.1, 0.4]}, "ωB97M-V_log10_chance_per_collision": [0.0, 0.0, 0.0, -0.4], "ωB97M-V_limited_at_300_°C_by": "the reactants' meeting, so this is only a ceiling, and the need to line up can make the real rate far lower", "ωB97M-V_tunnelling_factor_at_the_highest_saddle": [1.0, 1.0, 1.0, 1.0]}, "doubts": ["Some of these results are doubtful; see the notes after them."], "notes_on_the_results": {"doubts": ["Its highest saddle lies below the free reactants in electronic energy, where transition-state theory overstates the rate. No barrier was sought on the way into the complex before it."]}, "run_times": ["search over shapes, conformers and spins, with the learned potential OrbMol-v2, 2 runs (12 to 14 atoms): 27 to 47 s each on 4 vCPUs (AMD EPYC).", "ωB97X-D3(BJ) relaxations and vibrations, and single points in four functionals, in PySCF (14 atoms): 452 s on 4 vCPUs (AMD EPYC).", "ωB97X-D3(BJ) relaxations and vibrations, and single points in four functionals, in PySCF (12 atoms): 532 s on 8 vCPUs (AMD EPYC).", "search over shapes, conformers and spins, with the learned potential OrbMol-v2 (26 atoms): 183 s on 16 vCPUs (AMD EPYC).", "ωB97X-D3(BJ) relaxations and vibrations, and single points in four functionals, in PySCF (26 atoms): 2,398 s on 16 vCPUs (AMD EPYC).", "search for a reaction's path, with the learned potential OrbMol-v2 (26 atoms): 844 s on 16 vCPUs (AMD EPYC).", "ωB97X-D3(BJ) saddle search and vibrations, and single points in four functionals, in PySCF (26 atoms): 2,775 s on 16 vCPUs (AMD EPYC).", "ωB97X-D3(BJ) relaxation of a complex, its vibrations, and single points in four functionals, in PySCF (26 atoms): 2,787 s on 16 vCPUs (AMD EPYC)."]}